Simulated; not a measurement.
{"formula": "Y3AgIn5", "space_group": "P-62m", "property": "plasma frequency and Fermi velocity", "method": {"name": "r²SCAN", "program": "The DFT code and BoltzTraP2 26.3.1", "known_error": "In our tests on 28 metals, its plasma frequencies missed the measured ones by 13% in the median and were mostly too high, most of all in the magnets Fe and FeSn, at 1.7 and 2.6 times the measured."}, "notes": ["BoltzTraP2 interpolated the bands from 209 irreducible k-points. The sums over the Fermi surface are at 300 K, without spin–orbit coupling. The plasma frequency is Drude's, unscreened. All electrons are taken to have one mean free path λ, which isn't calculated. Correlations that make electrons heavier are left out."], "values": {"plasma_frequency_eV": 3.2, "rms_fermi_velocity_1e5_m_per_s": 4.63, "resistivity_times_mean_free_path_1e-16_ohm_m2": 23.0, "lowest_plasma_frequency_eV": 2.84, "highest_plasma_frequency_eV": 3.37, "resistivity_times_mean_free_path_along_best_axis_1e-16_ohm_m2": 21.8, "resistivity_times_mean_free_path_along_worst_axis_1e-16_ohm_m2": 26.1}, "structure": {"cell": {"a": 7.538, "c": 4.513}, "sites": [["Y", "3f", 0.4089, 0, 0], ["Ag", "1a", 0, 0, 0], ["In", "2d", "1/3", "2/3", 0.5], ["In", "3g", 0.7561, 0, 0.5]], "relaxed_in": "r²SCAN", "starting_structure": "a guess, made by putting other elements into another crystal's structure, and relaxing or resizing it with learned potentials"}, "ground_state": {"method": "r²SCAN", "program": "dft", "energy_above_hull_meV_per_atom": 10, "magnetic_order": "none"}, "notes_on_the_results": {"notes": ["The plasma frequency is 3.37 eV in the ab plane and 2.84 along c, with a root mean square of 3.20. On their own k-mesh, these sums have 0.45 states per eV and atom at the Fermi level.", "The resistivity times λ is 21.8 × 10⁻¹⁶ Ω m² in the ab plane and 26.1 along c, with a harmonic mean of 23.0."]}, "run_times": {"this_property": ["r²SCAN single point with band energies (9 atoms, 243 k-points, bands at 42 k-points): 22 s on 4 vCPUs (AMD EPYC).", "r²SCAN single point with band energies, 4 runs (9 atoms, 243 k-points): from 10 s (bands at 96 k-points) to 34 s (bands at 320 k-points) on 16 vCPUs (AMD EPYC), summing to 88 s.", "BoltzTraP2, band interpolation and Boltzmann transport, 3 runs (9 atoms, 6 bands): from 6 s (42 irreducible k-points) to 6 s (209 irreducible k-points) on 4 vCPUs (AMD EPYC), summing to 18 s.", "Together these used 26 vCPU-minutes."]}}